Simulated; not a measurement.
{"series": "Al at the grain boundaries of Cu (fcc)", "what_changes": "the boundary", "about": "These values are gathered from the members' own records, and the series may have further members that aren't given here. A pair of members is compared in the methods that have both. The methods disagree on it if two put it in opposite orders, each by more than any stated margin, and it's otherwise too close to tell if one is within that margin. Signs are counted likewise. A percentage is null where the mean size is within the margin. Agreement between methods doesn't show that they're right.", "quantities": [{"quantity": "segregation energy, in eV: the guest's lowest form at the boundary less its lowest in the bulk, so negative where it's bound", "methods_and_checks": ["r²SCAN relaxations, from a learned potential's search, with the other methods as single points on those structures, scaled to their own lattices. They're at 0 K, with one guest in a small periodic cell. In our tests on 14 cases in metals, twice the area moved the lowest segregation energy by 0.04 eV on average (6% of the mean size, and at most 0.20 eV), and the change in the work of separation by 0.05 eV on average (5% of the mean size, and at most 0.39 eV). Harder searches on other potentials found a form over 0.05 eV lower, in the bulk or at the boundary, in none of 40 random cases, and on the faces in 1 of 40. This sort missed its lab check, of segregation energies in metals. Differences between guests' enthalpies in one metal were off by 0.43 eV, or 139% of their measured size. The median of three of our higher-energy boundaries stood for a polycrystal. Ours is the lowest site's energy at 0 K, while a measurement is made hot, and averages over many sites."], "members": [{"member": "Σ3 (111)[1-10] symmetric tilt boundary", "r²SCAN": 0.0, "PBEsol": 0.0, "RPBE": 0.0}, {"member": "Σ11 (113)[1-10] symmetric tilt boundary", "r²SCAN": -0.1, "PBEsol": -0.12, "RPBE": -0.06}, {"member": "Σ7 (111) twist boundary", "r²SCAN": -0.08, "PBEsol": -0.08, "RPBE": -0.05}, {"member": "Σ3 (112)[1-10] symmetric tilt boundary", "r²SCAN": -0.09, "PBEsol": -0.11, "RPBE": -0.05}, {"member": "Σ9 (114)[1-10] symmetric tilt boundary", "r²SCAN": -0.09, "PBEsol": -0.11, "RPBE": -0.03}, {"member": "Σ9 (111)/(-1-15)[1-10] asymmetric tilt boundary", "r²SCAN": -0.16, "PBEsol": -0.18, "RPBE": -0.09}, {"member": "Σ27 (115)[1-10] symmetric tilt boundary", "r²SCAN": -0.12, "PBEsol": -0.14, "RPBE": -0.06}, {"member": "Σ11 (332)[1-10] symmetric tilt boundary", "r²SCAN": -0.12, "PBEsol": -0.16, "RPBE": -0.07}, {"member": "Σ5 (001) twist boundary", "r²SCAN": -0.1, "PBEsol": -0.13, "RPBE": -0.05}, {"member": "Σ13 (320)[001] symmetric tilt boundary", "r²SCAN": -0.21, "PBEsol": -0.24, "RPBE": -0.12}, {"member": "Σ9 (221)[1-10] symmetric tilt boundary", "r²SCAN": -0.02, "PBEsol": -0.05, "RPBE": -0.01}, {"member": "Σ19 (331)[1-10] symmetric tilt boundary", "r²SCAN": -0.12, "PBEsol": -0.14, "RPBE": -0.06}, {"member": "Σ13 (431)[-111] symmetric tilt boundary", "r²SCAN": -0.17, "PBEsol": -0.24, "RPBE": -0.11}, {"member": "Σ13 (510)[001] symmetric tilt boundary", "r²SCAN": -0.18, "PBEsol": -0.25, "RPBE": -0.08}, {"member": "Σ7 (321)[-111] symmetric tilt boundary", "r²SCAN": -0.13, "PBEsol": -0.18, "RPBE": -0.07}, {"member": "Σ5 (310)[001] symmetric tilt boundary", "r²SCAN": -0.19, "PBEsol": -0.25, "RPBE": -0.1}, {"member": "Σ17 (410)[001] symmetric tilt boundary", "r²SCAN": -0.16, "PBEsol": -0.23, "RPBE": -0.06}, {"member": "Σ5 (210)[001] symmetric tilt boundary", "r²SCAN": -0.16, "PBEsol": -0.2, "RPBE": -0.09}], "agreement": {"margin": 0.05, "all methods": {"on_each_member's_sign": {"agree": 12, "disagree": 0, "too_close_to_tell": 6}, "on_each_pair's_order": {"agree": 34, "disagree": 0, "too_close_to_tell": 119}}, "PBEsol against r²SCAN": {"on_each_member's_sign": {"agree": 16, "disagree": 0, "too_close_to_tell": 2}, "on_each_pair's_order": {"agree": 76, "disagree": 0, "too_close_to_tell": 77}, "mean_difference": -0.0339, "mean_absolute_difference_as_percent_of_the_mean_size": 27.7, "mean_absolute_difference_in_changes_between_members_as_percent_of_their_mean_size": 40.0}, "RPBE against r²SCAN": {"on_each_member's_sign": {"agree": 12, "disagree": 0, "too_close_to_tell": 6}, "on_each_pair's_order": {"agree": 34, "disagree": 0, "too_close_to_tell": 119}, "mean_difference": 0.0578, "mean_absolute_difference_as_percent_of_the_mean_size": 47.3, "mean_absolute_difference_in_changes_between_members_as_percent_of_their_mean_size": 50.0}}}, {"quantity": "change in the ideal work of separation, in eV for each guest, when the boundary is parted into two free faces, with the guest in its lowest form on or just under either face", "methods_and_checks": ["r²SCAN relaxations, from a learned potential's search, with the other methods as single points on those structures, scaled to their own lattices. They're at 0 K, with one guest in a small periodic cell. In our tests on 14 cases in metals, twice the area moved the lowest segregation energy by 0.04 eV on average (6% of the mean size, and at most 0.20 eV), and the change in the work of separation by 0.05 eV on average (5% of the mean size, and at most 0.39 eV). Harder searches on other potentials found a form over 0.05 eV lower, in the bulk or at the boundary, in none of 40 random cases, and on the faces in 1 of 40. This sort passed its lab check, of the sign of a guest's effect on cohesion in metals. Most of those measurements are loose, and the size of the change is unchecked."], "members": [{"member": "Σ3 (111)[1-10] symmetric tilt boundary", "r²SCAN": -0.18, "PBEsol": -0.18, "RPBE": -0.04}, {"member": "Σ11 (113)[1-10] symmetric tilt boundary", "r²SCAN": 0.02, "PBEsol": 0.01, "RPBE": 0.07}, {"member": "Σ7 (111) twist boundary", "r²SCAN": -0.11, "PBEsol": -0.11, "RPBE": 0.02}, {"member": "Σ3 (112)[1-10] symmetric tilt boundary", "r²SCAN": -0.08, "PBEsol": -0.08, "RPBE": 0.02}, {"member": "Σ9 (114)[1-10] symmetric tilt boundary", "r²SCAN": -0.08, "PBEsol": -0.08, "RPBE": -0.01}, {"member": "Σ9 (111)/(-1-15)[1-10] asymmetric tilt boundary", "r²SCAN": 0.0, "PBEsol": 0.01, "RPBE": 0.08}, {"member": "Σ27 (115)[1-10] symmetric tilt boundary", "r²SCAN": -0.06, "PBEsol": -0.05, "RPBE": -0.02}, {"member": "Σ11 (332)[1-10] symmetric tilt boundary", "r²SCAN": -0.05, "PBEsol": -0.01, "RPBE": 0.05}, {"member": "Σ5 (001) twist boundary", "r²SCAN": 0.02, "PBEsol": 0.03, "RPBE": 0.13}, {"member": "Σ13 (320)[001] symmetric tilt boundary", "r²SCAN": 0.13, "PBEsol": 0.14, "RPBE": 0.16}, {"member": "Σ9 (221)[1-10] symmetric tilt boundary", "r²SCAN": -0.13, "PBEsol": -0.12, "RPBE": -0.02}, {"member": "Σ19 (331)[1-10] symmetric tilt boundary", "r²SCAN": -0.04, "PBEsol": -0.05, "RPBE": 0.05}, {"member": "Σ13 (431)[-111] symmetric tilt boundary", "r²SCAN": 0.02, "PBEsol": 0.07, "RPBE": 0.09}, {"member": "Σ13 (510)[001] symmetric tilt boundary", "r²SCAN": 0.1, "PBEsol": 0.14, "RPBE": 0.12}, {"member": "Σ7 (321)[-111] symmetric tilt boundary", "r²SCAN": 0.0, "PBEsol": 0.03, "RPBE": 0.08}, {"member": "Σ5 (310)[001] symmetric tilt boundary", "r²SCAN": 0.13, "PBEsol": 0.15, "RPBE": 0.14}, {"member": "Σ17 (410)[001] symmetric tilt boundary", "r²SCAN": 0.08, "PBEsol": 0.12, "RPBE": 0.1}, {"member": "Σ5 (210)[001] symmetric tilt boundary", "r²SCAN": 0.06, "PBEsol": 0.07, "RPBE": 0.11}], "agreement": {"margin": 0.05, "all methods": {"on_each_member's_sign": {"agree": 5, "disagree": 0, "too_close_to_tell": 13}, "on_each_pair's_order": {"agree": 80, "disagree": 0, "too_close_to_tell": 73}}, "PBEsol against r²SCAN": {"on_each_member's_sign": {"agree": 10, "disagree": 0, "too_close_to_tell": 8}, "on_each_pair's_order": {"agree": 107, "disagree": 0, "too_close_to_tell": 46}, "mean_difference": 0.0144, "mean_absolute_difference_as_percent_of_the_mean_size": 23.3, "mean_absolute_difference_in_changes_between_members_as_percent_of_their_mean_size": 19.6}, "RPBE against r²SCAN": {"on_each_member's_sign": {"agree": 5, "disagree": 0, "too_close_to_tell": 13}, "on_each_pair's_order": {"agree": 81, "disagree": 0, "too_close_to_tell": 72}, "mean_difference": 0.0722, "mean_absolute_difference_as_percent_of_the_mean_size": 100.8, "mean_absolute_difference_in_changes_between_members_as_percent_of_their_mean_size": 44.0}}}]}